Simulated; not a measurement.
{"material": "I4/mmm Bi₂O₂Se(101) on R-3m RbPrSe₂(0001)", "family": "junctions of semiconductors and insulators", "design": {"substrate": "RbPrSe2", "film": "Bi2O2Se", "fit": 1}, "method": "One abrupt interface between two stoichiometric slabs in vacuum, at 0 K, with the film strained to the substrate. Indices are on the axes of each space group's standard setting. Each crystal was relaxed beforehand in r²SCAN+rVV10 in VASP. The learned potential PET-MAD ranked its faces and endings, and with D3 chose the arrangement, and but for magnetic metals and some other magnets set the film's thinning and inner displacements and each slab's far face, which DFT holds as they are. r²SCAN+rVV10 in our DFT code (PAW, 480 eV, dipole correction) relaxed up to 6 Å on each side of the interface, and the same atoms of each slab alone, for up to three pairs of endings. The values are those of the pair with the highest work of separation less the cost of its two cuts, which is the potential's less what the bare slabs gain in DFT. Band edges are those of the unstrained bulk crystals in HSE06, plus any spin–orbit shift, lined up by the atoms' potentials in each slab's middle, and followed to the interface along any field there. The spin–orbit shifts of Bi₂O₂Se are HSE06's own, on that build. They're how far the whole zone's edges move, against the mean potential, when the coupling is turned on. The spin–orbit shifts of RbPrSe₂ are from r²SCAN in VASP.", "check_against_measurements": {"summary": "The valence offsets were compared with published measurements on 103 pairs, whatever face was measured, and the conduction offsets on 40, many of them derived from measured gaps. They were 0.91 and 0.93 eV off (root mean square). Half of the valence offsets were within 0.38 eV, but 19 missed by over 1 eV, and the worst by 3.9 eV. Sorted afterwards, those with a face that is said to be made neutral by a partly filled plane, or with a warning of a field, did no better than predicting no change, and those with a gap of over 6 eV were about 1.2 eV off. The work and the dipole are unchecked. About a fifth of the library was added after this comparison: most of its magnets, ordered alloys and semimetals, every crystal of over 24 atoms, and those with Pr, Nd or a noble gas.", "properties": {"valence offset": {"bar": "missed, with a mean error in a change of 0.92 eV, against a bar of 0.35 and 1.76 for predicting no change", "least_change_taken_as_resolved": "0.95 eV"}, "conduction offset": {"bar": "missed, with a mean error in a change of 0.70 eV, against a bar of 0.35 and 1.42 for predicting no change", "least_change_taken_as_resolved": "0.95 eV"}}}, "known_limit": "Our DFT code often warns that a k-mesh, which is shifted off Γ, lacks the crystal's symmetry. For 107 bulk crystals with that warning, the HSE06 gaps were within 0.1 eV of VASP's. Its effect on the slabs is untested.", "warnings": ["The 4f electrons of Pr are held in the core, as for a trivalent atom, by pslibrary's PAW files with an added f projector that was set by agreement with VASP.", "In real RbPrSe₂, 4f levels can lie inside this gap, which may then be narrower, and neither code has them.", "Nothing tests how far the two crystals would react in time, or whether this interface could be grown. Other faces, endings or oxygen contents can give very different values."], "caution": "Some of these results are doubtful; see the notes after them.", "substrate": {"formula": "RbPrSe2", "space_group": "R-3m", "lattice_lengths_A": [4.378, 4.378, 23.768], "face": "(0001)", "cells_in_the_ending": 2, "outer_planes_before_relaxing": "Rb, Se₂ at 2.3 Å", "on_the_relaxed_bare_face": "each element's outermost atom lies at a depth of 0.0 Å for Rb, 2.0 Å for Se and 3.6 Å for Pr", "hse06_gap_eV": 2.51, "r2scan_rvv10_gap_without_spin_orbit_coupling_eV": 2.19, "spin_orbit_coupling_included": true, "bare_ionisation_energy_eV": 2.3, "bare_electron_affinity_eV": -0.22}, "film": {"formula": "Bi2O2Se", "space_group": "I4/mmm", "lattice_lengths_A": [3.884, 3.884, 12.224], "face": "(101)", "cells_in_the_ending": 1, "outer_planes_before_relaxing": "Bi, O at 0.4 Å, Se at 1.3 Å, O at 2.2 Å", "on_the_relaxed_bare_face": "each element's outermost atom lies at a depth of 0.0 Å for Bi, 0.2 Å for O and 1.1 Å for Se", "note": "The lattice lengths are the unstrained crystal's, and the bare levels the strained film's.", "hse06_gap_eV": 0.86, "r2scan_rvv10_gap_without_spin_orbit_coupling_eV": 0.85, "spin_orbit_coupling_included": true, "bare_ionisation_energy_eV": 4.8, "bare_electron_affinity_eV": 3.95}, "fit": "4 cells of Bi₂O₂Se(101) on 6 of RbPrSe₂(0001), with [1-3-1] along [1-210], in 99.6 Å² and 192 atoms; the film is strained by +2.0% and −2.0% in the plane and +0.0% along its normal", "values": {"valence_offset_eV": null, "conduction_offset_eV": null, "work_of_separation_J_per_m2": 0.27, "shortest_distance_across_A": 2.71, "interface_dipole_eV": null, "alignment": null}, "standard_errors": {"valence_offset_eV": null, "conduction_offset_eV": null, "interface_dipole_eV": null}, "definitions": {"valence_offset_eV": "The film's valence edge less the substrate's.", "conduction_offset_eV": "The film's conduction edge less the substrate's.", "work_of_separation_J_per_m2": "The energy to part the interface into two relaxed slabs, with the film still strained.", "shortest_distance_across_A": "The shortest distance between an atom of the substrate and one of the film.", "interface_dipole_eV": "How far joining raises the film's levels against the substrate's, from where a common vacuum level puts them.", "standard_errors": "Rough allowances for tied endings, a field in a slab, charge in r²SCAN's bands or a semimetal's gap on the k-mesh. They aren't statistical, and leave out the method's own error."}, "search": ["the learned potential PET-MAD, with D3's dispersion, relaxed 32 placings, and has a work of separation of 0.41 J/m² for this one", "RbPrSe₂(0001) is made neutral by a partly filled outer plane, and ends, before relaxing and in 2 cells of its face, in Rb, Se₂ at 2.3 Å", "Bi₂O₂Se ends, before relaxing and in one cell of its face, in Bi, O at 0.4 Å, Se at 1.3 Å, O at 2.2 Å", "the potential has no spin, and was given La in place of Pr"], "other_endings": [], "bonding": "shortest distance across 2.71 Å (O–Rb, the film's atom first); contacts within 1.17 times their covalent radii and 0.7 Å of both atoms' shortest: O–Rb 2.0 per nm² at 2.71–3.18 Å, Bi–Rb 2.0 per nm² at 3.39–3.41 Å, Se–Rb 2.0 per nm² at 3.49–3.69 Å", "structure": {"cell_A": [[-8.756, 0.0, 0.0], [-2.189, -11.374, 0.0], [0.0, 0.0, 60.48]], "symbols": "Rb Se Se Pr Pr Se Se Rb Rb Se Se Pr Pr Se Se Rb Rb Se Se Pr Pr Se Se Rb Rb Se Se Pr Pr Se Se Rb Rb Se Se Pr Pr Se Se Rb Rb Se Se Pr Pr Se Se Rb Rb Se Se Pr Pr Se Se Rb Rb Se Se Pr Pr Se Se Rb Rb Se Se Pr Pr Se Se Rb Bi O Se O Bi Bi O Se O Bi Bi O Se O Bi Bi O Se O Bi Bi O Se O Bi Bi O Se O Bi Bi O Se O Bi Bi O Se O Bi Bi O Se O Bi Bi O Se O Bi Bi O Se O Bi Bi O Se O Bi Bi O Se O Bi Bi O Se O Bi Bi O Se O Bi Bi O Se O Bi Bi O Se O Bi Bi O Se O Bi Bi O Se O Bi Bi O Se O Bi Bi O Se O Bi Bi O Se O Bi Bi O Se O Bi Bi O Se O Bi", "substrate_atoms": 72, "positions_from_the_learned_potential_A": [[-8.79, -7.6, 7.13], [-2.19, -8.85, 9.19], [-8.76, -5.06, 9.15], [-6.55, -6.31, 10.79], [-2.21, -6.33, 10.82], [-8.76, -7.58, 12.44], [-4.38, -7.58, 12.44], [-8.76, -5.06, 14.78], [-2.19, -8.85, 14.78], [-2.19, -6.32, 17.12], [-6.57, -6.32, 17.12], [-4.38, -7.58, 18.74], [-8.76, -7.58, 18.74], [-8.76, -5.06, 20.37], [-2.19, -8.85, 20.37], [-6.57, -6.32, 22.7], [-2.19, -6.32, 22.7], [-8.76, -7.6, 25.01], [-4.35, -7.62, 24.99], [-2.16, -8.87, 26.72], [-8.73, -5.05, 26.63], [-6.56, -6.3, 28.22], [-2.2, -6.31, 28.23], [-8.73, -7.15, 30.61], [-4.41, -0.02, 7.13], [-6.57, -1.27, 9.19], [-6.57, -8.85, 9.15], [-4.36, -10.1, 10.79], [-8.78, -10.12, 10.82], [-6.57, -11.37, 12.44], [-10.94, -11.37, 12.44], [-6.57, -8.85, 14.78], [-6.57, -1.26, 14.78], [-8.76, -10.11, 17.12], [-4.38, -10.11, 17.12], [-10.94, -11.37, 18.74], [-6.57, -11.37, 18.74], [-6.57, -8.85, 20.37], [-6.57, -1.26, 20.37], [-4.38, -10.11, 22.7], [-8.76, -10.11, 22.7], [-6.62, -11.36, 24.98], [-10.92, -11.35, 24.97], [-6.62, -1.24, 26.69], [-6.56, -8.85, 26.69], [-4.35, -10.14, 28.17], [-8.7, -10.11, 28.38], [-3.91, -0.33, 30.34], [-2.22, -3.81, 7.13], [-4.38, -5.06, 9.19], [-2.19, -1.27, 9.15], [-8.74, -2.52, 10.79], [-4.4, -2.54, 10.82], [-2.19, -3.79, 12.44], [-6.57, -3.79, 12.44], [-2.19, -1.26, 14.78], [-4.38, -5.06, 14.78], [-4.38, -2.53, 17.12], [-8.76, -2.53, 17.12], [-6.57, -3.79, 18.74], [-2.19, -3.79, 18.74], [-2.19, -1.26, 20.37], [-4.38, -5.06, 20.37], [-8.76, -2.53, 22.7], [-4.38, -2.53, 22.7], [-2.19, -3.82, 24.94], [-6.58, -3.77, 24.97], [-4.41, -5.1, 26.58], [-2.19, -1.26, 26.52], [-8.83, -2.52, 28.22], [-4.41, -2.55, 28.07], [-2.38, -3.74, 30.13], [-3.56, -10.66, 53.35], [-5.72, -11.15, 53.17], [-6.66, -7.57, 52.26], [-4.11, -9.98, 51.38], [-6.34, -10.6, 51.17], [-2.88, -11.24, 49.77], [-2.93, -0.36, 49.49], [-5.92, -8.36, 48.57], [-3.39, -10.68, 47.65], [-5.6, -11.28, 47.28], [-8.11, -9.06, 46.17], [-2.12, -1.13, 45.8], [-5.07, -9.14, 44.87], [-0.35, -0.09, 43.95], [-2.55, -0.69, 43.58], [-7.26, -9.84, 42.46], [-6.74, -7.6, 42.09], [-4.21, -9.92, 41.17], [-7.7, -9.4, 40.24], [-1.7, -1.47, 39.87], [-6.41, -10.62, 38.76], [-5.88, -8.38, 38.39], [-3.36, -10.7, 37.44], [-6.91, -10.16, 36.54], [-6.41, -7.85, 36.29], [-5.72, -11.36, 34.89], [-5.15, -9.08, 34.71], [-0.38, -0.03, 33.65], [-6.15, -10.76, 32.87], [-5.73, -8.61, 32.68], [-4.11, -2.13, 53.35], [-6.26, -2.62, 53.17], [-9.39, -10.42, 52.26], [-4.65, -1.45, 51.38], [-6.88, -2.07, 51.17], [-3.43, -2.71, 49.77], [-5.67, -3.2, 49.49], [-8.66, -11.2, 48.57], [-3.94, -2.15, 47.65], [-6.14, -2.75, 47.28], [-8.66, -0.53, 46.17], [-4.85, -3.97, 45.8], [-5.61, -0.61, 44.87], [-3.09, -2.93, 43.95], [-5.29, -3.53, 43.58], [-7.81, -1.31, 42.46], [-9.47, -10.44, 42.09], [-4.76, -1.39, 41.17], [-8.25, -0.87, 40.24], [-4.44, -4.31, 39.87], [-6.95, -2.09, 38.76], [-8.62, -11.22, 38.39], [-3.91, -2.18, 37.44], [-7.44, -1.63, 36.52], [-9.14, -10.67, 36.3], [-6.2, -2.78, 34.92], [-5.72, -0.54, 34.66], [-3.06, -2.9, 33.63], [-6.81, -2.24, 32.88], [-8.77, -11.34, 32.73], [-6.84, -4.97, 53.35], [-9.0, -5.46, 53.17], [-1.19, -1.89, 52.26], [-7.39, -4.29, 51.38], [-9.62, -4.92, 51.17], [-6.16, -5.55, 49.77], [-8.4, -6.05, 49.49], [-9.2, -2.67, 48.57], [-6.68, -4.99, 47.65], [-8.88, -5.59, 47.28], [-2.64, -3.37, 46.17], [-7.59, -6.81, 45.8], [-8.35, -3.45, 44.87], [-5.82, -5.78, 43.95], [-8.03, -6.38, 43.58], [-1.79, -4.15, 42.46], [-1.27, -1.91, 42.09], [-7.5, -4.23, 41.17], [-2.23, -3.72, 40.24], [-7.17, -7.16, 39.87], [-9.69, -4.94, 38.76], [-9.17, -2.69, 38.39], [-6.63, -5.01, 37.44], [-1.43, -4.47, 36.52], [-0.92, -2.18, 36.27], [-9.0, -5.65, 34.83], [-8.42, -3.41, 34.68], [-5.84, -5.74, 33.65], [-9.41, -5.1, 32.76], [-8.96, -2.91, 32.67], [-9.58, -7.81, 53.35], [-2.98, -8.31, 53.17], [-3.92, -4.73, 52.26], [-10.13, -7.14, 51.38], [-3.6, -7.76, 51.17], [-8.9, -8.4, 49.77], [-2.38, -8.89, 49.49], [-3.18, -5.51, 48.57], [-9.41, -7.84, 47.65], [-2.86, -8.44, 47.28], [-5.38, -6.21, 46.17], [-10.33, -9.66, 45.8], [-2.33, -6.29, 44.87], [-8.56, -8.62, 43.95], [-2.01, -9.22, 43.58], [-4.52, -7.0, 42.46], [-4.0, -4.75, 42.09], [-1.48, -7.08, 41.17], [-4.97, -6.56, 40.24], [-9.91, -10.0, 39.87], [-3.67, -7.78, 38.76], [-3.15, -5.54, 38.39], [-9.38, -7.86, 37.46], [-4.16, -7.31, 36.54], [-3.67, -4.98, 36.3], [-2.96, -8.52, 34.97], [-2.42, -6.24, 34.65], [-8.52, -8.61, 33.74], [-3.53, -7.99, 32.89], [-3.28, -5.78, 32.74]], "relaxed_positions_A": [[-8.79, -7.6, 7.13], [-2.19, -8.85, 9.19], [-8.76, -5.06, 9.15], [-6.55, -6.31, 10.79], [-2.21, -6.33, 10.82], [-8.76, -7.58, 12.44], [-4.38, -7.58, 12.44], [-8.76, -5.06, 14.78], [-2.19, -8.85, 14.78], [-2.19, -6.32, 17.12], [-6.57, -6.32, 17.12], [-4.38, -7.58, 18.74], [-8.76, -7.58, 18.74], [-8.76, -5.06, 20.37], [-2.19, -8.85, 20.37], [-6.57, -6.32, 22.7], [-2.19, -6.32, 22.7], [-8.74, -7.6, 25.09], [-4.34, -7.63, 25.06], [-2.15, -8.86, 26.75], [-8.73, -5.04, 26.67], [-6.54, -6.29, 28.3], [-2.22, -6.31, 28.29], [-8.78, -7.25, 30.51], [-4.41, -0.02, 7.13], [-6.57, -1.27, 9.19], [-6.57, -8.85, 9.15], [-4.36, -10.1, 10.79], [-8.78, -10.12, 10.82], [-6.57, -11.37, 12.44], [-10.94, -11.37, 12.44], [-6.57, -8.85, 14.78], [-6.57, -1.26, 14.78], [-8.76, -10.11, 17.12], [-4.38, -10.11, 17.12], [-10.94, -11.37, 18.74], [-6.57, -11.37, 18.74], [-6.57, -8.85, 20.37], [-6.57, -1.26, 20.37], [-4.38, -10.11, 22.7], [-8.76, -10.11, 22.7], [-6.61, -11.35, 25.05], [-10.91, -11.34, 25.04], [-6.6, -1.23, 26.73], [-6.53, -8.83, 26.74], [-4.32, -10.12, 28.25], [-8.67, -10.11, 28.49], [-3.91, -0.33, 30.3], [-2.22, -3.81, 7.13], [-4.38, -5.06, 9.19], [-2.19, -1.27, 9.15], [-8.74, -2.52, 10.79], [-4.4, -2.54, 10.82], [-2.19, -3.79, 12.44], [-6.57, -3.79, 12.44], [-2.19, -1.26, 14.78], [-4.38, -5.06, 14.78], [-4.38, -2.53, 17.12], [-8.76, -2.53, 17.12], [-6.57, -3.79, 18.74], [-2.19, -3.79, 18.74], [-2.19, -1.26, 20.37], [-4.38, -5.06, 20.37], [-8.76, -2.53, 22.7], [-4.38, -2.53, 22.7], [-2.17, -3.81, 25.01], [-6.59, -3.76, 25.04], [-4.42, -5.1, 26.6], [-2.17, -1.24, 26.57], [-8.8, -2.5, 28.33], [-4.41, -2.55, 28.11], [-2.39, -3.73, 30.1], [-3.57, -10.65, 53.31], [-5.73, -11.15, 53.13], [-6.67, -7.57, 52.22], [-4.12, -9.98, 51.33], [-6.35, -10.6, 51.13], [-2.89, -11.24, 49.73], [-2.94, -0.36, 49.45], [-5.93, -8.35, 48.53], [-3.4, -10.68, 47.61], [-5.61, -11.28, 47.24], [-8.13, -9.06, 46.12], [-2.13, -1.12, 45.75], [-5.08, -9.14, 44.83], [-0.36, -0.09, 43.9], [-2.57, -0.69, 43.53], [-7.27, -9.84, 42.42], [-6.75, -7.59, 42.05], [-4.23, -9.92, 41.12], [-7.72, -9.4, 40.2], [-1.71, -1.47, 39.83], [-6.42, -10.62, 38.72], [-5.9, -8.38, 38.35], [-3.37, -10.71, 37.44], [-6.92, -10.17, 36.5], [-6.42, -7.85, 36.23], [-5.75, -11.35, 34.82], [-5.16, -9.09, 34.65], [-0.37, -0.08, 33.65], [-6.23, -10.74, 32.83], [-5.75, -8.58, 32.61], [-4.12, -2.12, 53.31], [-6.28, -2.62, 53.13], [-9.41, -10.41, 52.22], [-4.67, -1.45, 51.33], [-6.9, -2.07, 51.13], [-3.44, -2.71, 49.73], [-5.68, -3.2, 49.45], [-8.67, -11.2, 48.53], [-3.95, -2.15, 47.61], [-6.16, -2.75, 47.24], [-8.67, -0.53, 46.12], [-4.87, -3.97, 45.75], [-5.63, -0.61, 44.83], [-3.1, -2.93, 43.9], [-5.3, -3.53, 43.53], [-7.82, -1.31, 42.42], [-9.49, -10.44, 42.05], [-4.77, -1.39, 41.12], [-8.26, -0.87, 40.2], [-4.45, -4.31, 39.83], [-6.97, -2.09, 38.72], [-8.63, -11.22, 38.35], [-3.91, -2.19, 37.44], [-7.44, -1.64, 36.49], [-9.15, -10.68, 36.25], [-6.22, -2.78, 34.84], [-5.74, -0.54, 34.61], [-3.07, -2.92, 33.63], [-6.81, -2.23, 32.83], [-8.74, -11.33, 32.64], [-6.86, -4.97, 53.31], [-9.01, -5.46, 53.13], [-1.2, -1.88, 52.22], [-7.4, -4.29, 51.33], [-9.63, -4.91, 51.13], [-6.18, -5.55, 49.73], [-8.41, -6.04, 49.45], [-9.22, -2.67, 48.53], [-6.69, -4.99, 47.61], [-8.89, -5.59, 47.24], [-2.65, -3.37, 46.12], [-7.6, -6.81, 45.75], [-8.36, -3.45, 44.83], [-5.83, -5.77, 43.9], [-8.04, -6.37, 43.53], [-1.8, -4.15, 42.42], [-1.28, -1.91, 42.05], [-7.51, -4.23, 41.12], [-2.24, -3.71, 40.2], [-7.19, -7.16, 39.83], [-9.7, -4.93, 38.72], [-9.18, -2.69, 38.35], [-6.63, -5.02, 37.44], [-1.43, -4.48, 36.49], [-0.93, -2.19, 36.22], [-9.01, -5.65, 34.76], [-8.42, -3.41, 34.62], [-5.83, -5.78, 33.67], [-9.49, -5.1, 32.74], [-8.97, -2.87, 32.59], [-9.59, -7.81, 53.31], [-2.99, -8.31, 53.13], [-3.93, -4.73, 52.22], [-10.14, -7.13, 51.33], [-3.61, -7.76, 51.13], [-8.91, -8.39, 49.73], [-2.39, -8.89, 49.45], [-3.2, -5.51, 48.53], [-9.42, -7.84, 47.61], [-2.87, -8.43, 47.24], [-5.39, -6.21, 46.12], [-10.34, -9.66, 45.75], [-2.34, -6.29, 44.83], [-8.57, -8.62, 43.9], [-2.02, -9.22, 43.53], [-4.54, -6.99, 42.42], [-4.01, -4.75, 42.05], [-1.49, -7.07, 41.12], [-4.98, -6.56, 40.2], [-9.92, -10.0, 39.83], [-3.68, -7.78, 38.72], [-3.16, -5.53, 38.35], [-9.39, -7.87, 37.45], [-4.16, -7.32, 36.5], [-3.67, -4.98, 36.25], [-2.98, -8.51, 34.9], [-2.43, -6.25, 34.62], [-8.53, -8.62, 33.72], [-3.53, -7.98, 32.86], [-3.23, -5.78, 32.67]], "largest_force_eV_per_A": 0.038}, "notes_on_the_results": {"warnings": ["RbPrSe₂'s bare levels, and so the dipole, are those of its partly filled plane, and may be far from a real surface's. So may the line-up, where the crystals hardly bond.", "The comparison with measurements had no search of the whole zone, and took every spin–orbit shift from r²SCAN, so it doesn't test how the edges of Bi₂O₂Se are found here."], "why_null": "Values of valence_offset_eV, conduction_offset_eV, interface_dipole_eV and alignment that aren't known to be sound are left out."}, "run_times": ["structure search with the learned potential PET-MAD and D3 (192 atoms): 339 s on 16 vCPUs (AMD EPYC).", "r²SCAN+rVV10 potentials and edges of a bulk crystal in our DFT code, 2 runs (4 to 5 atoms): 5 to 6 s each on 16 vCPUs (AMD EPYC).", "HSE06 band edges of a bulk crystal in our DFT code (4 atoms): 21 s on 16 vCPUs (AMD EPYC).", "HSE06 band edges of a bulk crystal in our DFT code (5 atoms): 6 s on 16 vCPUs (AMD EPYC).", "r²SCAN+rVV10 relaxation of a slab in our DFT code, 3 runs (72 to 192 atoms): 81 to 886 s each on 16 vCPUs (AMD EPYC).", "r²SCAN+rVV10 single point of a slab in our DFT code, 3 runs (72 to 192 atoms): 91 to 523 s each on 16 vCPUs (AMD EPYC).", "HSE06 band edges of RbPrSe₂, at listed points and over the zone, in our DFT code (4 atoms): 14 s on 16 vCPUs (Intel Xeon).", "HSE06 band edges of Bi₂O₂Se, at listed points and over the zone, in our DFT code (5 atoms): 14 s on 16 vCPUs (AMD EPYC).", "HSE06 band edges of Bi₂O₂Se over the zone, without and with spin–orbit coupling, each started from r²SCAN, in our DFT code (5 atoms): 34 s on 16 vCPUs (Intel Xeon)."]}